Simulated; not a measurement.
{"material": "Fm-3m Rh(100) on I4/mmm Sr₃Ti₂O₇(001)", "family": "metals on semiconductors and insulators", "design": {"substrate": "Sr3Ti2O7", "film": "Rh", "fit": 1}, "method": "One abrupt interface between two stoichiometric slabs in vacuum, at 0 K, with the film strained to the substrate. Indices are on the axes of each space group's standard setting. Each crystal was relaxed beforehand in r²SCAN+rVV10 in VASP. The learned potential PET-MAD ranked its faces and endings, and with D3 chose the arrangement, and but for magnetic metals and some other magnets set the film's thinning and inner displacements and each slab's far face, which DFT holds as they are. r²SCAN+rVV10 in our DFT code (PAW, 480 eV, dipole correction) relaxed up to 6 Å on each side of the interface, and the same atoms of each slab alone, for up to three pairs of endings. The values are those of the pair with the highest work of separation less the cost of its two cuts, which is the potential's less what the bare slabs gain in DFT. Band edges are those of the unstrained bulk crystals in HSE06, plus any spin–orbit shift from r²SCAN in VASP, lined up by the atoms' potentials in each slab's middle, and followed to the interface along any field there.", "check_against_measurements": {"summary": "The barriers were compared with published measurements on 249 pairs, whatever face was measured and with a pair's two barriers related by its measured gap, and were 0.45 eV off for electrons and 0.53 for holes (root mean square), with the largest misses on wide gaps. Their differences between two substrates under one metal beat predicting none, though for electrons only narrowly without the gaps of over 5 eV, but those between two metals on one substrate didn't: they were 0.44 eV off against 0.38, though 70% of those measured at 0.2 eV or more had the right sign. The works were compared with those of 62 pairs, mostly from liquid drops on ceramics or glass and then raised by 28% (the median by which the solid metals' calculated surface energies exceed their liquids' measured surface tensions), and were 0.76 J/m² too high on average, most of all on nitrides, SiC and diamond, and their differences were worse than predicting none (1.04 against 0.54 J/m²). The dipole is unchecked. Where two metals' barriers were calculated to differ by 0.65 eV or more, the measured difference was typically a third of that, so a ranking of metals is the calculation's, and may not hold in real contacts. The 25 electron barriers that were calculated at 0.6 eV or less, with 1.5 eV or more for holes, were 0.5 eV too low on average. About a fifth of the library was added after this comparison: most of its magnets, ordered alloys and semimetals, every crystal of over 24 atoms, and those with Pr, Nd or a noble gas. Eleven electron barriers with those metals, seven of them Cr's, were then 0.77 eV off, or 0.43 without Cr on BN, which was 2.2 eV too low. Three more were stopped unfinished.", "properties": {"electron barrier": {"bar": "missed, with an error in a change of substrate of 0.63 eV, against a bar of 0.40 and 1.31 for predicting no change", "least_change_taken_as_resolved": "0.65 eV"}, "hole barrier": {"bar": "missed, with an error in a change of substrate of 0.80 eV, against a bar of 0.40 and 1.71 for predicting no change", "least_change_taken_as_resolved": "0.8 eV"}}, "failed": {"a barrier's change between two metals on one substrate": "an error of 0.44 eV, against a bar of 0.40 and 0.38 for predicting no change", "work of separation": "an error in a change of 1.04 J/m², against a bar of 0.45 and 0.54 for predicting no change"}}, "known_limit": "Against measurements of liquid metals on crystals with a gap, this method's works of separation did worse than predicting no change. They are those of ideal, clean faces, and can be many times the measured ones, above all on diamond, SiC and nitrides. Our DFT code often warns that a k-mesh, which is shifted off Γ, lacks the crystal's symmetry. For 107 bulk crystals with that warning, the HSE06 gaps were within 0.1 eV of VASP's. Its effect on the slabs is untested.", "warnings": ["Nothing tests how far the two crystals would react in time, or whether this interface could be grown. Other faces, endings or oxygen contents can give very different values."], "substrate": {"formula": "Sr3Ti2O7", "space_group": "I4/mmm", "lattice_lengths_A": [3.896, 3.896, 20.329], "face": "(001)", "cells_in_the_ending": 1, "outer_planes_before_relaxing": "SrO, TiO₂ at 2.0 Å", "on_the_relaxed_bare_face": "each element's outermost atom lies at a depth of 0.0 Å for O, 0.2 Å for Sr and 1.9 Å for Ti", "hse06_gap_eV": 3.45, "r2scan_rvv10_gap_without_spin_orbit_coupling_eV": 2.35, "spin_orbit_coupling_included": true, "bare_ionisation_energy_eV": 4.76, "bare_electron_affinity_eV": 1.31}, "film": {"formula": "Rh", "space_group": "Fm-3m", "lattice_lengths_A": [3.795, 3.795, 3.795], "face": "(100)", "cells_in_the_ending": 1, "outer_planes_before_relaxing": "Rh, Rh at 1.9 Å", "note": "The lattice lengths are the unstrained crystal's, and the bare levels the strained film's.", "bare_work_function_eV": 5.18}, "fit": "2 cells of Rh(100) on 1 of Sr₃Ti₂O₇(001), with [010] along [010], in 15.2 Å² and 38 atoms; the film is strained by +2.7% and +2.7% in the plane and −2.3% along its normal", "values": {"electron_barrier_eV": 0.66, "hole_barrier_eV": 2.79, "work_of_separation_J_per_m2": 1.43, "shortest_distance_across_A": 2.18, "interface_dipole_eV": 3.21}, "standard_errors": {}, "definitions": {"electron_barrier_eV": "The substrate's conduction edge less the Fermi level.", "hole_barrier_eV": "The Fermi level less the substrate's valence edge.", "work_of_separation_J_per_m2": "The energy to part the interface into two relaxed slabs, with the film still strained.", "shortest_distance_across_A": "The shortest distance between an atom of the substrate and one of the film.", "interface_dipole_eV": "How far joining raises the film's levels against the substrate's, from where a common vacuum level puts them."}, "search": ["the learned potential PET-MAD, with D3's dispersion, relaxed 32 placings, and has a work of separation of 1.42 J/m² for this one", "Sr₃Ti₂O₇ ends, before relaxing and in one cell of its face, in SrO, TiO₂ at 2.0 Å"], "other_endings": [], "bonding": "shortest distance across 2.18 Å (Rh–O, the film's atom first); contacts within 1.17 times their covalent radii and 0.7 Å of both atoms' shortest: Rh–O 6.6 per nm² at 2.18 Å, Rh–Sr 6.6 per nm² at 2.78 Å", "structure": {"cell_A": [[3.896, 0.0, 0.0], [0.0, 3.896, 0.0], [0.0, 0.0, 44.8]], "symbols": "O Sr Ti O O Sr O O O Ti Sr O O Sr Ti O O Sr O O O Ti Sr O Rh Rh Rh Rh Rh Rh Rh Rh Rh Rh Rh Rh Rh Rh", "substrate_atoms": 24, "positions_from_the_learned_potential_A": [[3.89, 3.89, 6.78], [1.96, 1.95, 6.98], [0.01, 0.0, 8.69], [3.89, 1.95, 8.73], [1.95, 3.89, 8.73], [1.95, 1.95, 10.71], [3.89, 3.89, 10.69], [0.0, 1.95, 12.63], [1.95, 0.0, 12.63], [0.0, 0.0, 12.66], [1.95, 1.95, 14.43], [0.0, 0.0, 14.62], [1.95, 1.95, 16.91], [0.0, 0.0, 17.1], [1.95, 1.95, 18.86], [1.95, 3.9, 18.89], [3.9, 1.95, 18.89], [3.89, 3.9, 20.83], [1.95, 1.95, 20.85], [1.95, 0.0, 22.78], [0.0, 1.95, 22.78], [1.94, 1.95, 22.81], [3.89, 3.9, 24.48], [1.95, 1.95, 24.78], [1.95, 1.95, 38.02], [1.95, 0.0, 36.28], [1.95, 1.95, 34.43], [1.95, 0.0, 32.58], [1.95, 1.95, 30.74], [1.95, 0.0, 28.88], [1.95, 1.95, 26.9], [0.01, 0.0, 38.02], [0.0, 1.95, 36.28], [0.0, 0.0, 34.43], [0.0, 1.95, 32.58], [0.0, 0.0, 30.73], [0.0, 1.95, 28.88], [0.0, 0.0, 27.24]], "relaxed_positions_A": [[3.89, 3.89, 6.78], [1.96, 1.95, 6.98], [0.01, 0.0, 8.69], [3.89, 1.95, 8.73], [1.95, 3.89, 8.73], [1.95, 1.95, 10.71], [3.89, 3.89, 10.69], [0.0, 1.95, 12.63], [1.95, 0.0, 12.63], [0.0, 0.0, 12.66], [1.95, 1.95, 14.43], [0.0, 0.0, 14.62], [1.95, 1.95, 16.91], [0.0, 0.0, 17.1], [1.95, 1.95, 18.86], [1.95, 3.9, 18.89], [3.9, 1.95, 18.89], [3.9, 3.9, 20.83], [1.95, 1.95, 20.84], [1.95, 0.0, 22.77], [0.0, 1.95, 22.77], [1.95, 1.95, 22.81], [3.89, 3.9, 24.51], [1.95, 1.95, 24.77], [1.95, 1.95, 38.07], [1.95, 0.0, 36.33], [1.95, 1.95, 34.48], [1.95, 0.0, 32.62], [1.95, 1.95, 30.77], [1.95, 0.0, 28.93], [1.95, 1.95, 26.95], [0.0, 0.0, 38.07], [0.0, 1.95, 36.33], [0.0, 0.0, 34.48], [0.0, 1.95, 32.62], [0.0, 0.0, 30.8], [0.0, 1.95, 28.93], [0.0, 0.0, 27.29]], "largest_force_eV_per_A": 0.016}, "run_times": ["structure search with the learned potential PET-MAD and D3 (38 atoms): 74 s on 16 vCPUs (AMD EPYC).", "r²SCAN+rVV10 potentials and edges of a bulk crystal in our DFT code (12 atoms): 9 s on 16 vCPUs (AMD EPYC).", "HSE06 band edges of a bulk crystal in our DFT code (12 atoms): 14 s on 16 vCPUs (AMD EPYC).", "r²SCAN+rVV10 relaxation of a slab in our DFT code, 3 runs (14 to 38 atoms): 19 to 68 s each on 16 vCPUs (AMD EPYC, Intel Xeon).", "r²SCAN+rVV10 single point of a slab in our DFT code, 3 runs (14 to 38 atoms): 22 to 74 s each on 16 vCPUs (AMD EPYC, Intel Xeon)."]}